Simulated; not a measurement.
{"material": "P6₃/mmc BaNiO₃(10-10) on P-3m1 CaMg₂Sb₂(10-11)", "family": "junctions of semiconductors and insulators", "design": {"substrate": "CaMg2Sb2", "film": "BaNiO3", "fit": 1}, "method": "One abrupt interface between two stoichiometric slabs in vacuum, at 0 K, with the film strained to the substrate. Indices are on the axes of each space group's standard setting. Each crystal was relaxed beforehand in r²SCAN+rVV10 in VASP. The learned potential PET-MAD ranked its faces and endings, and with D3 chose the arrangement, and but for magnetic metals and some other magnets set the film's thinning and inner displacements and each slab's far face, which DFT holds as they are. r²SCAN+rVV10 in our DFT code (PAW, 480 eV, dipole correction) relaxed up to 6 Å on each side of the interface, and the same atoms of each slab alone, for up to three pairs of endings. The values are those of the pair with the highest work of separation less the cost of its two cuts, which is the potential's less what the bare slabs gain in DFT. Band edges are those of the unstrained bulk crystals in HSE06, plus any spin–orbit shift from r²SCAN in VASP, lined up by the atoms' potentials in each slab's middle, and followed to the interface along any field there.", "check_against_measurements": {"summary": "The valence offsets were compared with published measurements on 103 pairs, whatever face was measured, and the conduction offsets on 40, many of them derived from measured gaps. They were 0.91 and 0.93 eV off (root mean square). Half of the valence offsets were within 0.38 eV, but 19 missed by over 1 eV, and the worst by 3.9 eV. Sorted afterwards, those with a face that is said to be made neutral by a partly filled plane, or with a warning of a field, did no better than predicting no change, and those with a gap of over 6 eV were about 1.2 eV off. The work and the dipole are unchecked. About a fifth of the library was added after this comparison: most of its magnets, ordered alloys and semimetals, every crystal of over 24 atoms, and those with Pr, Nd or a noble gas.", "properties": {"valence offset": {"bar": "missed, with a mean error in a change of 0.92 eV, against a bar of 0.35 and 1.76 for predicting no change", "least_change_taken_as_resolved": "0.95 eV"}, "conduction offset": {"bar": "missed, with a mean error in a change of 0.70 eV, against a bar of 0.35 and 1.42 for predicting no change", "least_change_taken_as_resolved": "0.95 eV"}}}, "warnings": ["Nothing tests how far the two crystals would react in time, or whether this interface could be grown. Other faces, endings or oxygen contents can give very different values."], "caution": "Some of these results are doubtful; see the notes after them.", "substrate": {"formula": "CaMg2Sb2", "space_group": "P-3m1", "lattice_lengths_A": [4.652, 4.652, 7.538], "face": "(10-11)", "cells_in_the_ending": 1, "outer_planes_before_relaxing": "Mg, Sb at 0.7 Å, Ca at 1.1 Å, Sb at 1.4 Å", "on_the_relaxed_bare_face": "each element's outermost atom lies at a depth of 0.0 Å for Mg, 0.3 Å for Sb and 0.9 Å for Ca", "hse06_gap_eV": 1.17, "r2scan_rvv10_gap_without_spin_orbit_coupling_eV": 1.15, "spin_orbit_coupling_included": true, "bare_ionisation_energy_eV": 3.86, "bare_electron_affinity_eV": 2.68}, "film": {"formula": "BaNiO3", "space_group": "P6_3/mmc", "lattice_lengths_A": [5.616, 5.616, 4.764], "face": "(10-10)", "cells_in_the_ending": 1, "outer_planes_before_relaxing": "BaO, O₂ at 0.9 Å, Ni₂ at 1.6 Å, O₂ at 2.3 Å", "on_the_relaxed_bare_face": "each element's outermost atom lies at a depth of 0.0 Å for O, 0.0 Å for Ba and 1.4 Å for Ni", "note": "The lattice lengths are the unstrained crystal's, and the bare levels the strained film's.", "hse06_gap_eV": 3.2, "r2scan_rvv10_gap_without_spin_orbit_coupling_eV": 1.62, "spin_orbit_coupling_included": true, "bare_ionisation_energy_eV": 5.3, "bare_electron_affinity_eV": 2.1}, "fit": "3 cells of BaNiO₃(10-10) on 2 of CaMg₂Sb₂(10-11), with [0001] along [1-210], in 79.5 Å² and 220 atoms; the film is strained by +1.5% and −2.4% in the plane and +0.1% along its normal", "values": {"valence_offset_eV": -2.94, "conduction_offset_eV": -0.92, "work_of_separation_J_per_m2": 0.99, "shortest_distance_across_A": 2.03, "interface_dipole_eV": -1.5, "alignment": "staggered (type II), with the lower conduction edge in BaNiO₃ and the higher valence edge in CaMg₂Sb₂"}, "standard_errors": {"valence_offset_eV": 0.2, "conduction_offset_eV": 0.2, "interface_dipole_eV": 0.2}, "definitions": {"valence_offset_eV": "The film's valence edge less the substrate's.", "conduction_offset_eV": "The film's conduction edge less the substrate's.", "work_of_separation_J_per_m2": "The energy to part the interface into two relaxed slabs, with the film still strained.", "shortest_distance_across_A": "The shortest distance between an atom of the substrate and one of the film.", "interface_dipole_eV": "How far joining raises the film's levels against the substrate's, from where a common vacuum level puts them.", "standard_errors": "Rough allowances for tied endings, a field in a slab, charge in r²SCAN's bands or a semimetal's gap on the k-mesh. They aren't statistical, and leave out the method's own error."}, "search": ["the learned potential PET-MAD, with D3's dispersion, relaxed 32 placings, and has a work of separation of 1.21 J/m² for this one", "CaMg₂Sb₂ ends, before relaxing and in one cell of its face, in Mg, Sb at 0.7 Å, Ca at 1.1 Å, Sb at 1.4 Å", "BaNiO₃ ends, before relaxing and in one cell of its face, in BaO, O₂ at 0.9 Å, Ni₂ at 1.6 Å, O₂ at 2.3 Å"], "other_endings": [], "bonding": "shortest distance across 2.03 Å (O–Mg, the film's atom first); contacts within 1.17 times their covalent radii and 0.7 Å of both atoms' shortest: O–Mg 7.5 per nm² at 2.03–2.12 Å, O–Ca 1.3 per nm² at 2.39 Å, Ni–Mg 2.5 per nm² at 2.59–2.60 Å, Ba–Sb 6.3 per nm² at 3.53–3.98 Å, Ba–Mg 1.3 per nm² at 3.94 Å, Ba–Ca 2.5 per nm² at 4.00–4.36 Å", "structure": {"cell_A": [[4.652, 0.0, 0.0], [0.0, 17.094, 0.0], [0.0, 0.0, 60.48]], "symbols": "Mg Sb Ca Sb Mg Mg Sb Ca Sb Mg Mg Sb Ca Sb Mg Mg Sb Ca Sb Mg Mg Sb Ca Sb Mg Mg Sb Ca Sb Mg Mg Sb Ca Sb Mg Mg Sb Ca Sb Mg Mg Sb Ca Sb Mg Mg Sb Ca Sb Mg Mg Sb Ca Sb Mg Mg Sb Ca Sb Mg Mg Sb Ca Sb Mg Mg Sb Ca Sb Mg Ba O O O Ni Ni O O O Ba Ba O O O Ni Ni O O O Ba Ba O O O Ni Ni O O O Ba Ba O O O Ni Ni O O O Ba Ba O O O Ni Ni O O O Ba Ba O O O Ni Ni O O O Ba Ba O O O Ni Ni O O O Ba Ba O O O Ni Ni O O O Ba Ba O O O Ni Ni O O O Ba Ba O O O Ni Ni O O O Ba Ba O O O Ni Ni O O O Ba Ba O O O Ni Ni O O O Ba Ba O O O Ni Ni O O O Ba Ba O O O Ni Ni O O O Ba Ba O O O Ni Ni O O O Ba", "substrate_atoms": 70, "positions_from_the_learned_potential_A": [[4.65, 2.03, 6.51], [2.32, 3.49, 6.88], [4.65, 5.76, 7.35], [2.32, 7.97, 7.45], [2.33, 0.82, 8.32], [2.33, 3.86, 9.71], [4.65, 5.33, 10.49], [2.33, 7.62, 10.75], [2.33, 1.32, 11.1], [0.0, 2.77, 11.85], [4.65, 5.78, 13.29], [2.33, 7.23, 14.03], [2.33, 0.95, 14.34], [4.65, 3.22, 14.65], [2.33, 4.67, 15.4], [2.33, 7.68, 16.84], [2.33, 0.58, 17.59], [4.65, 2.85, 17.9], [2.33, 5.12, 18.21], [0.0, 6.57, 18.96], [2.33, 1.03, 20.39], [0.0, 2.48, 21.14], [2.33, 4.75, 21.45], [4.65, 7.02, 21.76], [2.33, 8.47, 22.51], [4.65, 2.93, 23.94], [2.31, 4.39, 24.69], [4.61, 6.66, 25.21], [0.03, 0.36, 25.18], [2.35, 1.83, 25.97], [2.25, 4.78, 27.63], [4.57, 6.21, 28.43], [0.01, 17.04, 28.13], [2.32, 2.11, 28.77], [4.56, 2.54, 30.58], [2.32, 10.58, 6.51], [4.65, 12.04, 6.88], [2.32, 14.3, 7.35], [4.65, 16.52, 7.45], [4.65, 9.36, 8.32], [0.0, 12.4, 9.71], [2.33, 13.88, 10.49], [0.0, 16.17, 10.75], [4.65, 9.87, 11.1], [2.33, 11.32, 11.85], [2.33, 14.33, 13.29], [0.0, 15.78, 14.03], [4.65, 9.5, 14.34], [2.33, 11.77, 14.65], [0.0, 13.22, 15.4], [4.65, 16.23, 16.84], [0.0, 9.13, 17.59], [2.33, 11.4, 17.9], [4.65, 13.66, 18.21], [2.33, 15.12, 18.96], [4.65, 9.58, 20.39], [2.33, 11.03, 21.14], [4.65, 13.3, 21.45], [2.33, 15.56, 21.76], [0.0, 17.01, 22.51], [2.33, 11.48, 23.94], [0.01, 12.93, 24.65], [2.37, 15.14, 25.02], [2.28, 8.92, 25.31], [4.6, 10.32, 26.17], [0.09, 13.32, 27.49], [2.4, 14.89, 28.26], [2.22, 8.38, 29.12], [4.37, 10.91, 28.9], [3.87, 13.68, 30.55], [4.26, 11.03, 53.94], [4.26, 8.18, 53.97], [1.94, 9.47, 53.23], [1.94, 12.58, 53.23], [3.09, 8.18, 52.55], [0.78, 8.18, 52.55], [4.26, 12.6, 51.81], [4.26, 9.45, 51.81], [1.94, 8.18, 51.06], [1.93, 11.02, 50.84], [4.26, 8.17, 49.24], [4.26, 11.03, 49.08], [1.94, 12.28, 48.35], [1.94, 9.77, 48.35], [3.1, 11.02, 47.62], [0.77, 11.02, 47.62], [4.26, 9.77, 46.9], [4.26, 12.28, 46.89], [1.94, 11.02, 46.17], [1.94, 13.87, 46.0], [4.26, 11.02, 44.38], [4.26, 8.18, 44.21], [1.94, 9.43, 43.48], [1.94, 12.62, 43.49], [3.1, 8.17, 42.76], [0.77, 8.18, 42.76], [4.26, 12.62, 42.03], [4.26, 9.43, 42.03], [1.94, 8.17, 41.3], [1.94, 11.02, 41.14], [4.26, 8.17, 39.51], [4.26, 11.03, 39.34], [1.94, 12.28, 38.62], [1.94, 9.77, 38.62], [3.1, 11.02, 37.89], [0.77, 11.02, 37.89], [4.26, 9.77, 37.16], [4.26, 12.28, 37.16], [1.94, 11.02, 36.44], [1.94, 13.87, 36.31], [4.26, 10.98, 34.71], [4.34, 8.15, 34.39], [2.01, 9.41, 33.71], [1.99, 12.65, 33.77], [3.15, 13.88, 33.02], [0.83, 13.88, 32.98], [4.3, 12.6, 32.24], [4.33, 9.45, 32.27], [2.03, 13.82, 31.5], [1.91, 10.97, 31.64], [4.26, 5.33, 53.94], [4.26, 2.48, 53.97], [1.94, 3.77, 53.23], [1.94, 6.89, 53.23], [3.09, 2.48, 52.55], [0.78, 2.48, 52.55], [4.26, 6.9, 51.81], [4.26, 3.75, 51.81], [1.94, 2.48, 51.06], [1.93, 5.33, 50.84], [4.26, 2.48, 49.24], [4.26, 5.33, 49.08], [1.94, 6.58, 48.35], [1.94, 4.08, 48.35], [3.1, 5.33, 47.62], [0.77, 5.33, 47.62], [4.26, 4.07, 46.9], [4.26, 6.58, 46.89], [1.94, 5.33, 46.17], [1.94, 8.17, 46.0], [4.26, 5.33, 44.38], [4.26, 2.48, 44.21], [1.94, 3.73, 43.48], [1.94, 6.92, 43.49], [3.1, 2.48, 42.76], [0.77, 2.48, 42.76], [4.26, 6.92, 42.03], [4.26, 3.73, 42.03], [1.94, 2.48, 41.3], [1.94, 5.33, 41.14], [4.26, 2.48, 39.51], [4.26, 5.33, 39.34], [1.94, 6.58, 38.62], [1.94, 4.07, 38.62], [3.1, 5.33, 37.89], [0.77, 5.33, 37.89], [4.26, 4.07, 37.16], [4.26, 6.58, 37.16], [1.94, 5.33, 36.44], [1.94, 8.16, 36.26], [4.27, 5.35, 34.68], [4.16, 2.47, 34.45], [1.87, 3.73, 33.73], [2.01, 6.88, 33.65], [3.18, 8.16, 32.94], [0.84, 8.16, 32.94], [4.33, 6.89, 32.24], [4.2, 3.73, 32.18], [2.01, 8.18, 31.43], [2.03, 5.4, 31.48], [4.26, 16.73, 53.94], [4.26, 13.87, 53.97], [1.94, 15.16, 53.23], [1.94, 1.19, 53.23], [3.09, 13.87, 52.55], [0.78, 13.87, 52.55], [4.26, 1.2, 51.81], [4.26, 15.15, 51.81], [1.94, 13.88, 51.06], [1.93, 16.72, 50.84], [4.26, 13.87, 49.24], [4.26, 16.72, 49.08], [1.94, 0.88, 48.35], [1.94, 15.47, 48.35], [3.1, 16.72, 47.62], [0.77, 16.72, 47.62], [4.26, 15.47, 46.9], [4.26, 0.88, 46.89], [1.94, 16.72, 46.17], [1.94, 2.48, 46.0], [4.26, 16.72, 44.38], [4.26, 13.87, 44.21], [1.94, 15.12, 43.48], [1.94, 1.23, 43.49], [3.1, 13.87, 42.76], [0.77, 13.87, 42.76], [4.26, 1.22, 42.03], [4.26, 15.12, 42.03], [1.94, 13.87, 41.3], [1.94, 16.72, 41.14], [4.26, 13.87, 39.51], [4.26, 16.72, 39.34], [1.94, 0.88, 38.62], [1.94, 15.47, 38.62], [3.1, 16.72, 37.89], [0.77, 16.72, 37.89], [4.26, 15.47, 37.16], [4.26, 0.88, 37.16], [1.94, 16.72, 36.44], [1.94, 2.5, 36.31], [4.27, 16.74, 34.74], [4.34, 13.93, 34.42], [1.99, 15.16, 33.7], [1.87, 1.21, 33.74], [3.02, 2.48, 32.99], [0.7, 2.48, 33.04], [4.21, 1.22, 32.16], [4.31, 15.09, 32.08], [1.8, 2.49, 31.54], [1.98, 16.71, 31.57]], "relaxed_positions_A": [[4.65, 2.03, 6.51], [2.32, 3.49, 6.88], [4.65, 5.76, 7.35], [2.32, 7.97, 7.45], [2.33, 0.82, 8.32], [2.33, 3.86, 9.71], [4.65, 5.33, 10.49], [2.33, 7.62, 10.75], [2.33, 1.32, 11.1], [0.0, 2.77, 11.85], [4.65, 5.78, 13.29], [2.33, 7.23, 14.03], [2.33, 0.95, 14.34], [4.65, 3.22, 14.65], [2.33, 4.67, 15.4], [2.33, 7.68, 16.84], [2.33, 0.58, 17.59], [4.65, 2.85, 17.9], [2.33, 5.12, 18.21], [0.0, 6.57, 18.96], [2.33, 1.03, 20.39], [0.0, 2.48, 21.14], [2.33, 4.75, 21.45], [4.65, 7.02, 21.76], [2.33, 8.47, 22.51], [4.65, 2.93, 23.94], [2.31, 4.38, 24.71], [4.61, 6.65, 25.18], [0.02, 0.35, 25.2], [2.34, 1.81, 25.98], [2.24, 4.76, 27.6], [4.55, 6.15, 28.49], [-0.01, 17.03, 28.15], [2.3, 2.07, 28.79], [4.58, 2.54, 30.58], [2.32, 10.58, 6.51], [4.65, 12.04, 6.88], [2.32, 14.3, 7.35], [4.65, 16.52, 7.45], [4.65, 9.36, 8.32], [0.0, 12.4, 9.71], [2.33, 13.88, 10.49], [0.0, 16.17, 10.75], [4.65, 9.87, 11.1], [2.33, 11.32, 11.85], [2.33, 14.33, 13.29], [0.0, 15.78, 14.03], [4.65, 9.5, 14.34], [2.33, 11.77, 14.65], [0.0, 13.22, 15.4], [4.65, 16.23, 16.84], [0.0, 9.13, 17.59], [2.33, 11.4, 17.9], [4.65, 13.66, 18.21], [2.33, 15.12, 18.96], [4.65, 9.58, 20.39], [2.33, 11.03, 21.14], [4.65, 13.3, 21.45], [2.33, 15.56, 21.76], [0.0, 17.01, 22.51], [2.33, 11.48, 23.94], [0.01, 12.92, 24.68], [2.35, 15.14, 24.99], [2.28, 8.91, 25.36], [4.6, 10.33, 26.18], [0.06, 13.3, 27.49], [2.37, 14.86, 28.31], [2.21, 8.37, 29.1], [4.31, 10.92, 28.92], [3.91, 13.73, 30.59], [4.28, 11.04, 53.94], [4.28, 8.19, 53.97], [1.95, 9.48, 53.23], [1.95, 12.6, 53.23], [3.11, 8.19, 52.54], [0.8, 8.19, 52.54], [4.28, 12.62, 51.81], [4.28, 9.46, 51.81], [1.95, 8.19, 51.06], [1.95, 11.04, 50.83], [4.28, 8.19, 49.24], [4.28, 11.04, 49.07], [1.95, 12.29, 48.35], [1.95, 9.79, 48.35], [3.12, 11.04, 47.62], [0.79, 11.04, 47.62], [4.28, 9.79, 46.89], [4.28, 12.29, 46.89], [1.95, 11.04, 46.17], [1.95, 13.89, 46.0], [4.28, 11.04, 44.37], [4.28, 8.19, 44.2], [1.95, 9.44, 43.48], [1.95, 12.64, 43.48], [3.12, 8.19, 42.75], [0.79, 8.19, 42.75], [4.28, 12.64, 42.03], [4.28, 9.44, 42.02], [1.95, 8.19, 41.3], [1.95, 11.04, 41.13], [4.28, 8.19, 39.5], [4.28, 11.04, 39.34], [1.95, 12.29, 38.61], [1.95, 9.79, 38.61], [3.12, 11.04, 37.88], [0.79, 11.04, 37.88], [4.28, 9.79, 37.16], [4.28, 12.29, 37.15], [1.95, 11.04, 36.43], [1.95, 13.89, 36.28], [4.29, 11.03, 34.67], [4.34, 8.17, 34.43], [2.01, 9.43, 33.73], [2.0, 12.62, 33.82], [3.17, 13.89, 33.06], [0.85, 13.89, 33.01], [4.32, 12.61, 32.24], [4.34, 9.46, 32.31], [2.06, 13.84, 31.56], [1.93, 11.02, 31.62], [4.28, 5.35, 53.94], [4.28, 2.49, 53.97], [1.95, 3.78, 53.23], [1.95, 6.9, 53.23], [3.11, 2.49, 52.54], [0.8, 2.49, 52.54], [4.28, 6.92, 51.81], [4.28, 3.77, 51.81], [1.95, 2.49, 51.06], [1.95, 5.34, 50.83], [4.28, 2.49, 49.24], [4.28, 5.34, 49.07], [1.95, 6.59, 48.35], [1.95, 4.09, 48.35], [3.12, 5.34, 47.62], [0.79, 5.34, 47.62], [4.28, 4.09, 46.89], [4.28, 6.59, 46.89], [1.95, 5.34, 46.17], [1.95, 8.19, 46.0], [4.28, 5.34, 44.37], [4.28, 2.49, 44.2], [1.95, 3.74, 43.48], [1.95, 6.94, 43.48], [3.12, 2.49, 42.75], [0.79, 2.49, 42.75], [4.28, 6.94, 42.03], [4.28, 3.74, 42.02], [1.95, 2.49, 41.3], [1.95, 5.34, 41.13], [4.28, 2.49, 39.5], [4.28, 5.34, 39.34], [1.95, 6.59, 38.61], [1.95, 4.09, 38.61], [3.12, 5.34, 37.88], [0.79, 5.34, 37.88], [4.28, 4.09, 37.16], [4.28, 6.59, 37.15], [1.95, 5.34, 36.43], [1.96, 8.18, 36.24], [4.29, 5.34, 34.64], [4.16, 2.49, 34.48], [1.87, 3.78, 33.77], [2.02, 6.91, 33.68], [3.18, 8.18, 32.96], [0.85, 8.18, 32.96], [4.34, 6.91, 32.28], [4.21, 3.76, 32.18], [2.03, 8.2, 31.47], [2.04, 5.4, 31.48], [4.28, 16.74, 53.94], [4.28, 13.89, 53.97], [1.95, 15.18, 53.23], [1.95, 1.2, 53.23], [3.11, 13.89, 52.54], [0.8, 13.89, 52.54], [4.28, 1.22, 51.81], [4.28, 15.16, 51.81], [1.95, 13.89, 51.06], [1.95, 16.74, 50.83], [4.28, 13.89, 49.24], [4.28, 16.74, 49.07], [1.95, 0.9, 48.35], [1.95, 15.49, 48.35], [3.12, 16.74, 47.62], [0.79, 16.74, 47.62], [4.28, 15.48, 46.89], [4.28, 0.9, 46.89], [1.95, 16.74, 46.17], [1.95, 2.49, 46.0], [4.28, 16.74, 44.37], [4.28, 13.89, 44.2], [1.95, 15.14, 43.48], [1.95, 1.24, 43.48], [3.12, 13.89, 42.75], [0.79, 13.89, 42.75], [4.28, 1.24, 42.03], [4.28, 15.14, 42.02], [1.95, 13.89, 41.3], [1.95, 16.74, 41.13], [4.28, 13.89, 39.5], [4.28, 16.74, 39.34], [1.95, 0.9, 38.61], [1.95, 15.49, 38.61], [3.12, 16.74, 37.88], [0.79, 16.74, 37.88], [4.28, 15.48, 37.16], [4.28, 0.9, 37.15], [1.95, 16.74, 36.43], [1.95, 2.5, 36.27], [4.28, 16.75, 34.68], [4.35, 13.93, 34.46], [2.0, 15.17, 33.76], [1.87, 1.23, 33.78], [3.02, 2.5, 33.02], [0.71, 2.5, 33.06], [4.21, 1.23, 32.17], [4.33, 15.14, 32.09], [1.81, 2.51, 31.58], [1.99, 16.72, 31.59]], "largest_force_eV_per_A": 0.047}, "notes_on_the_results": {"warnings": ["In r²SCAN's narrower gaps the two crystals' bands overlap, so charge that passes between them may make the offsets too small.", "The joined cell has rearranged, moving an atom of Mg in CaMg₂Sb₂ by 2.4 Å, and another search could end elsewhere."]}, "run_times": ["structure search with the learned potential PET-MAD and D3 (220 atoms): 543 s on 16 vCPUs (AMD EPYC).", "r²SCAN+rVV10 potentials and edges of a bulk crystal in our DFT code, 2 runs (5 to 10 atoms): 5 to 6 s each on 16 vCPUs (AMD EPYC, Intel Xeon).", "HSE06 band edges of a bulk crystal in our DFT code, 2 runs (5 to 10 atoms): 7 to 9 s each on 16 vCPUs (AMD EPYC).", "r²SCAN+rVV10 relaxation of a slab in our DFT code, 3 runs (70 to 220 atoms): 197 to 1,762 s each on 16 vCPUs (Intel Xeon).", "r²SCAN+rVV10 single point of a slab in our DFT code, 3 runs (70 to 220 atoms): 99 to 1,445 s each on 16 vCPUs (Intel Xeon)."]}